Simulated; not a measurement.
{"formula": "FrPbSn", "space_group": "P4/nmm", "property": "electric field gradients and quadrupole couplings", "method": {"name": "r²SCAN", "program": "dft", "known_error": "In our tests on 74 crystals, 83 quadrupole couplings of various elements lay typically 10% from the measured ones, and within 25% four times in five, though small ones can be far off."}, "notes": ["The gradients are for atoms at rest. Vzz is the tensor's principal value of largest size.", "Spin–orbit coupling is left out, which can move the gradients at and beside Pb and Sn. In our tests it moved some heavy elements' by next to nothing, and Bi's in Bi₂Se₃ by over half.", "We haven't compared a gradient at Fr and Pb with measurement, so the known error doesn't cover it.", "The remaining notes are on the crystal's structure and ground state.", "Nearly all the compounds of Fr from which the hull is built are copies of like elements' compounds, so a missing competing phase is likelier than usual."], "caution": "Some of these results are doubtful; see the notes after them.", "structure": {"origin_choice": 2, "cell": {"a": 5.346, "c": 9.115}, "sites": [["Fr", "2c", 0.25, 0.25, 0.3394], ["Pb", "2a", 0.75, 0.25, 0], ["Sn", "2c", 0.25, 0.25, 0.8169]], "relaxed_in": "r²SCAN", "starting_structure": "a guess, made by putting other elements into another crystal's structure, with its cell estimated from like compounds, by learned potentials and a fit to DFT's volumes"}, "values": {"sites": {"Fr": {"Vzz_1e21_V_per_m2": -2.0, "asymmetry": 0.0, "Vzz_axis": "along c"}, "Pb": {"Vzz_1e21_V_per_m2": -14.0, "asymmetry": 0.0}, "Sn": {"Vzz_1e21_V_per_m2": -10.4, "asymmetry": 0.0}}}, "ground_state": {"method": "r²SCAN", "program": "dft", "energy_above_hull_meV_per_atom": 31, "magnetic_order": "none"}, "notes_on_the_results": {"notes": ["At Pb and Sn, a coarser mesh of k-points may change the gradient by up to a quarter, or by 0.04 × 10²¹ V/m² where it is small.", "The remaining notes are on the crystal's structure and ground state.", "Spin–orbit coupling takes the ground state's density of states at the Fermi level from 0.23 to 0.29 per eV per atom."]}, "run_times": {"this_property": ["r²SCAN single point with electric field gradients (6 atoms, 1,452 k-points): 8 s on 16 vCPUs (AMD EPYC).", "r²SCAN single point with electric field gradients (6 atoms, 720 k-points): 55 s on 4 vCPUs (Intel Xeon).", "Together these used 5.8 vCPU-minutes."]}}